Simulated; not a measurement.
{"formula": "Au3AsS3", "space_group": "R3c", "property": "phonon spectrum", "method": {"name": "harmonic phonons by finite displacements in r²SCAN", "program": "The DFT code for the forces and phonopy 4.13 for the interpolation, with our own scripts for the force constants and sums", "known_error": "In our tests of r²SCAN on insulators without moments, the highest optical frequency at Γ, without any longitudinal shift, was typically 1.3% from the measured one (91 crystals) and the entropy at 298 K 1.2% (62), with nine in ten within about 6 and 4%, but one soft polar mode was 30% too low."}, "notes": ["The force constants are from frozen waves at 4 distinct wavevectors, on a superlattice that is at least 13 Å across.", "The LO–TO splitting is from Born charges and ε∞ found by perturbation theory with r²SCAN.", "The sums over the modes are given whether or not the crystal survives to each temperature, and leave out anharmonicity and thermal expansion.", "An instability between the calculated wavevectors could be missed, as could a weak one to a uniform strain.", "The Debye temperature is that of a Debye spectrum with the same mean frequency, and can lie far from the usual one, which rests on the sound waves.", "The dispersion's lines are in the reciprocal axes of the conventional cell, and run from Γ up to the wave that doubles the primitive cell. A point with * is interpolated, which is least sure for the lowest branches, and can make a real mode imaginary. At ζ = 0 the longitudinal modes have their shift for that direction.", "Wavevectors q are in the reciprocal axes of the conventional cell. After ≡ comes the shortest equivalent one.", "The values leave out spin–orbit coupling.", "The remaining notes are on the crystal's structure and ground state.", "The gap in r²SCAN is typically 20 to 30% too narrow, by our tests."], "caution": "The crystal's structure or ground state is in some doubt; see the notes after the results.", "values": {"has_imaginary_modes": false, "highest_frequency_cm-1": 372, "optical_frequencies_at_gamma_cm-1": [32, 32, 40, 42, 46, 46, 50, 50, 56, 64, 64, 68, 68, 71, 71, 123, 123, 129, 129, 136, 144, 243, 253, 265, 265, 274, 274, 327, 327, 329, 329, 346, 346, 354, 354, 356, 358, 368, 372], "frequencies_at_zone_boundary_cm-1": {"q = (1/2, 0, 1/2)": [19, 19, 28, 28, 38, 38, 42, 42, 46, 46, 52, 52, 58, 58, 70, 70, 80, 80, 121, 121, 127, 127, 140, 140, 252, 252, 261, 261, 273, 273, 329, 329, 332, 332, 345, 345, 350, 350, 361, 361, 370, 370], "q = (0, 1/2, 1) ≡ (1/2, 1/2, 0)": [22, 27, 31, 31, 36, 40, 43, 47, 47, 50, 57, 58, 59, 61, 73, 75, 75, 78, 113, 120, 124, 124, 138, 140, 254, 255, 259, 266, 267, 269, 331, 332, 332, 335, 343, 344, 349, 353, 358, 361, 366, 367], "q = (0, 0, 3/2) ≡ (0, 1, 1/2)": [29, 29, 35, 35, 35, 35, 52, 52, 52, 52, 58, 58, 72, 72, 72, 72, 86, 86, 115, 115, 115, 115, 132, 132, 258, 258, 258, 258, 267, 267, 333, 333, 333, 333, 350, 350, 350, 350, 356, 356, 363, 363]}, "dispersion_cm-1": {"(ζ, 0, 0)": {"ζ = 0": [0, 0, 0, 32, 32, 40, 42, 46, 46, 50, 50, 56, 64, 64, 68, 68, 71, 71, 123, 124, 129, 129, 136, 144, 243, 253, 265, 266, 274, 275, 327, 329, 329, 333, 346, 350, 354, 354, 356, 358, 368, 372], "ζ = 3/4*": [25, 27, 34, 36, 36, 41, 44, 46, 48, 49, 56, 56, 62, 65, 66, 68, 77, 77, 114, 117, 125, 127, 137, 140, 252, 256, 260, 265, 267, 268, 331, 332, 332, 334, 343, 346, 350, 352, 356, 357, 368, 368], "ζ = 3/2": [22, 27, 31, 31, 36, 40, 43, 47, 47, 50, 57, 58, 59, 61, 73, 75, 75, 78, 113, 120, 124, 124, 138, 140, 254, 255, 259, 266, 267, 269, 331, 332, 332, 335, 343, 344, 349, 353, 358, 361, 366, 367]}, "(ζ, ζ, 0)": {"ζ = 0": [0, 0, 0, 32, 32, 40, 42, 46, 46, 50, 50, 56, 64, 64, 68, 68, 71, 71, 123, 124, 129, 129, 136, 144, 243, 253, 265, 266, 274, 275, 327, 329, 329, 333, 346, 350, 354, 354, 356, 358, 368, 372], "ζ = 1/3*": [20, 21, 24, 35, 36, 41, 43, 46, 47, 50, 55, 57, 61, 61, 68, 70, 76, 77, 118, 121, 125, 125, 138, 141, 249, 255, 261, 265, 270, 271, 329, 331, 332, 334, 343, 347, 349, 353, 358, 360, 367, 368], "ζ = 1/2": [22, 27, 31, 31, 36, 40, 43, 47, 47, 50, 57, 58, 59, 61, 73, 75, 75, 78, 113, 120, 124, 124, 138, 140, 254, 255, 259, 266, 267, 269, 331, 332, 332, 335, 343, 344, 349, 353, 358, 361, 366, 367]}, "(0, 0, ζ)": {"ζ = 0": [0, 0, 0, 32, 32, 40, 42, 46, 46, 50, 50, 56, 64, 65, 68, 68, 71, 71, 123, 123, 129, 129, 136, 144, 243, 253, 265, 265, 274, 274, 327, 327, 329, 329, 346, 346, 354, 354, 356, 358, 371, 372], "ζ = 3/4*": [30, 30, 37, 37, 38, 38, 38, 39, 47, 49, 49, 50, 64, 66, 66, 70, 72, 72, 118, 118, 129, 129, 140, 141, 254, 258, 258, 260, 270, 270, 330, 330, 332, 332, 344, 344, 352, 353, 354, 354, 370, 371], "ζ = 3/2": [29, 29, 35, 35, 35, 35, 52, 52, 52, 52, 58, 58, 72, 72, 72, 72, 86, 86, 115, 115, 115, 115, 132, 132, 258, 258, 258, 258, 267, 267, 333, 333, 333, 333, 350, 350, 350, 350, 356, 356, 363, 363]}}, "density_of_states": {"bin_width_cm-1": 20, "percent_of_modes": [2, 12, 16, 12, 1, 3, 10, 1, 0, 0, 0, 0, 6, 8, 0, 0, 10, 14, 5]}, "mean_frequency_cm-1": 176, "mean_frequency_by_element_cm-1": {"Au": 72, "As": 160, "S": 286}, "debye_temperature_of_the_mean_frequency_K": 338, "widest_gap_cm-1": 99, "branch_groups": [{"branches": 18, "range_cm-1": [0, 86], "kinetic_energy_percent": {"Au": 87}}, {"branches": 6, "range_cm-1": [112, 144], "kinetic_energy_percent": {"As": 60, "S": 21, "Au": 19}}, {"branches": 6, "range_cm-1": [243, 275], "kinetic_energy_percent": {"S": 79, "As": 12}}, {"branches": 4, "range_cm-1": [327, 335], "kinetic_energy_percent": {"S": 86, "Au": 10}}, {"branches": 8, "range_cm-1": [343, 372], "kinetic_energy_percent": {"S": 89}}], "zero_point_energy_meV_per_atom": 32.8, "vibrational_free_energy_meV_per_atom": {"50 K": 31, "100 K": 24, "200 K": -2, "298 K": -38, "600 K": -189, "1000 K": -450}, "vibrational_entropy_J_per_K_mol_atoms": {"50 K": 9.1, "100 K": 17.9, "200 K": 30.6, "298 K": 39.3, "600 K": 56.0, "1000 K": 68.5}, "isochoric_heat_capacity_J_per_K_mol_atoms": {"50 K": 10.4, "100 K": 15.4, "200 K": 20.9, "298 K": 22.9, "600 K": 24.4, "1000 K": 24.7}, "isochoric_specific_heat_at_298_K_J_per_g_K": 0.21, "mean_on_site_force_constant_N_per_m": {"Au": 114, "As": 149, "S": 171}, "rms_displacement_along_one_axis_at_298_K_Å": {"Au": 0.15, "As": 0.128, "S": 0.136}, "rms_displacement_along_one_axis_at_0_K_Å": {"Au": 0.043, "As": 0.046, "S": 0.053}, "rms_displacement_by_axis_at_298_K_Å": {"Au": {"c": 0.141, "perpendicular to c": 0.154}, "As": {"c": 0.113, "perpendicular to c": 0.134}, "S": {"c": 0.139, "perpendicular to c": 0.135}}}, "structure": {"cell": {"a": 10.879, "c": 9.099}, "sites": [["Au", "18b", 0.0421, 0.4485, 0], ["As", "6a", 0, 0, 0.1219], ["S", "18b", 0.2104, 0.0899, 0.4914]], "relaxed_in": "r²SCAN", "starting_structure": "a guess, made by putting other elements into another crystal's structure, and relaxing or resizing it with learned potentials"}, "ground_state": {"method": "r²SCAN", "program": "dft", "energy_above_hull_meV_per_atom": 25, "magnetic_order": "none"}, "notes_on_the_results": {"notes": ["The optical frequencies at Γ are without the shift of the longitudinal modes, which takes none above the highest.", "The zone's boundary is listed only where a wave doubles the cell. The softest mode there has 80% of its kinetic energy on Au and 13% on S. Au moves furthest.", "The remaining notes are on the crystal's structure and ground state.", "Learned potentials relaxed some other structures of this formula and put them higher, and DFT didn't calculate them, so one may still be lower."]}, "run_times": {"this_property": ["r²SCAN single point (14 atoms, 128 k-points): 28 s on 4 vCPUs (AMD EPYC).", "r²SCAN single point, 63 runs: from 17 s (14 atoms, 128 k-points) to 66 s (28 atoms, 64 k-points) on 16 vCPUs (AMD EPYC), summing to 38 min.", "r²SCAN DFPT permittivity and Born charges with their ground state (14 atoms, 54 k-points, further k-points of its own for the field's response): 30 s on 16 vCPUs (AMD EPYC).", "phonopy, phonon spectrum and thermal properties from given force constants (14 atoms): 3 s on 4 vCPUs (AMD EPYC).", "phonopy, phonon density of states from given force constants (14 atoms): 2 s on 4 vCPUs (AMD EPYC).", "phonopy, phonon dispersion from given force constants (14 atoms): 2 s on 4 vCPUs (AMD EPYC).", "Together these used 10 vCPU-hours."]}}